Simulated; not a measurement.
{"series": "Competing phases: a (hkl) superlattice of rock-salt SrO and BaO, with 3 and 1 planes of cations in turn, stress-free", "what_changes": "the layers' plane", "about": "These values are gathered from the members' own records, and the series may have further members that aren't given here. A pair of members is compared in the methods that have both. The methods disagree on it if two put it in opposite orders, each by more than any stated margin, and it's otherwise too close to tell if one is within that margin. Signs are counted likewise. A percentage is null where the mean size is within the margin. Agreement between methods doesn't show that they're right.", "quantities": [{"quantity": "its energy over the compounds into which it could split, in meV per formula unit", "methods_and_checks": ["DFT in VASP at 0 K, in small ordered cells, from structures that the learned potential PET-MAD proposed. Each functional has its own relaxations, but for HSE06, which is on the r²SCAN+rVV10 structures. For such cells it has no check against measurements."], "members": [{"member": "(001)", "r²SCAN+rVV10": 64.3, "PBEsol": 55.9, "LDA": 62.7, "HSE06": 58.9}, {"member": "(110)", "r²SCAN+rVV10": 52.6, "PBEsol": 45.8, "LDA": 50.5, "HSE06": 49.6}, {"member": "(111)", "r²SCAN+rVV10": 33.1, "PBEsol": 29.8, "LDA": 31.1, "HSE06": 34.8}], "agreement": {"margin": 1.5, "all methods": {"on_each_member's_sign": {"agree": 3, "disagree": 0}, "on_each_pair's_order": {"agree": 3, "disagree": 0}}, "PBEsol against r²SCAN+rVV10": {"on_each_member's_sign": {"agree": 3, "disagree": 0}, "on_each_pair's_order": {"agree": 3, "disagree": 0}, "mean_difference": -6.17, "mean_absolute_difference_as_percent_of_the_mean_size": 12.3, "mean_absolute_difference_in_changes_between_members_as_percent_of_their_mean_size": 16.3}, "LDA against r²SCAN+rVV10": {"on_each_member's_sign": {"agree": 3, "disagree": 0}, "on_each_pair's_order": {"agree": 3, "disagree": 0}, "mean_difference": -1.9, "mean_absolute_difference_as_percent_of_the_mean_size": 3.8, "mean_absolute_difference_in_changes_between_members_as_percent_of_their_mean_size": 1.6}, "HSE06 against r²SCAN+rVV10": {"on_each_member's_sign": {"agree": 3, "disagree": 0}, "on_each_pair's_order": {"agree": 3, "disagree": 0}, "mean_difference": -2.23, "mean_absolute_difference_as_percent_of_the_mean_size": 6.7, "mean_absolute_difference_in_changes_between_members_as_percent_of_their_mean_size": 22.8}}}]}